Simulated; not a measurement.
{"film": "amorphous In–Ga–Zn oxide (In:Ga:Zn = 1:1:4)", "defect": "an oxygen vacancy", "series": "Oxygen vacancies in amorphous In–Ga–Zn oxide (In:Ga:Zn = 1:1:4), from site to site", "method": "Plane-wave PAW DFT in our DFT code, at the one k-point (¼, ¼, ¼) and at the film's own fixed lattice. r²SCAN found the structures, with the middle of a smooth cutoff at 330 eV in the searches and then at 540 eV. HSE06, DD-PBE0 and HISS are single points at those structures, at 510 eV. DD-PBE0 has 1/ε∞ = 0.272 of exact exchange, by the film's calculated ε∞, and HISS is a double range-separated hybrid. An even number of electrons was relaxed without spin, and then tested for a lower magnetic state in r²SCAN, but in the hybrids only at saddles with a narrow gap. \"HSE06, relaxed\" is no single point, but has each structure converged again in HSE06. At each charge DFT relaxed starting structures about the site, and for a full shell that stayed there a learned potential proposed more. The lowest form at the site was taken, which needn't be the lowest in the cell. Where hops were searched, it then settled, step by step, into any lower minimum that it reaches with its electrons kept, either over less than 0.2 eV or, if that minimum is no hop away, by a way no higher than its lowest hop. Values are for the settled form unless they say otherwise. A vacancy lies at that O site of the perfect film which is left over when all O are matched to those by the least movement, so it can move while trapped electrons stay on some of the same metals. An ionised one often settles at another site, and its main level then includes that move. Annealing, which wasn't done, would let an ionised one find lower sites and the glass close up further about it, and so raise its levels. A hop moves an O or H by over 1.5 Å to another site, or changes what an H is bonded to. It keeps any trapped electrons at every minimum and saddle on its way, and in r²SCAN has a barrier back of at least 0.15 eV. Its barrier is r²SCAN's highest saddle over the start, with no zero-point energy or correction for images. Where it has several, those within 0.1 eV of that one were tested too, and some lower ones, as where its prefactor is large. Its rate adds the waiting time over any of them that lengthens the wait by a quarter or more in some method. An untested one may still be the slowest. A rate is along that one way, and counts no time in any minimum but the start. A hop's end may fall further. A single hop may be undone, so these aren't the activation energies of diffusion. Climbing-image nudged elastic bands (NEBs) ran towards the likeliest neighbouring minima. A saddle was sought at each hump, and any that converged was relaxed down both sides, until saddles, or NEBs with no hump, joined the two ends, or a few rounds had run. The lowest hops found are given, with each sort of end in turn. Rates are from harmonic transition-state theory with quantum modes and no thermal expansion, times Skodje and Truhlar's tunnelling factor for a parabolic barrier. A prefactor is one saddle's rate divided by exp(−barrier/kT), so it includes the zero-point energy, which the barrier leaves out. Every method's rate has r²SCAN's prefactor, in which any other mode within 15 cm⁻¹ of zero counts as 15. The modes are the whole cell's, at the lower cutoff. Structures and charges are r²SCAN's. In, Ga and Zn count as bonded to O within 2.65, 2.35 and 2.5 Å, and to H within 2.45, 2.2 and 2.25. A bond to O is broken or made if it passes that by 0.15 Å on both sides. Coordinates are in Å from the O, the vacant site, the H or the middle of two H.", "film's_making": "The film is modelled by 6 cubic, periodic and stoichiometric cells of 156 atoms, with no surface and no hydrogen of their own. A learned potential cooled each from a melt, at 10 K/ps from 1,900 to 700 K, at no pressure. 2 more of this film's cells were dropped for beginning to crystallise. r²SCAN relaxed the cells to zero pressure, though a cube keeps a shear stress of about 1 GPa, and aged them: it put a vacancy (neutral, and +2) or a proton at each O, or a hydride beside each metal atom, relaxed, undid that and relaxed again, and kept any form that was over 0.04 eV lower with no O–O or metal–metal bond. A wider search can still find lower ones. A sputtered or ALD film isn't made so, and its structure may differ.", "known_errors": "At 34 sites r²SCAN's search was repeated with twice the effort and another seed. Of their 50 lowest barriers, 37 stayed within 0.05 eV. The rest moved by a median of 24%, and three several-fold, mostly as the defect began in another form. At the full cutoff and with opposite finite differences, 12 hops' r²SCAN prefactors moved by 0.08 of a decade (root mean square; 20%), but the harmonic approximation itself wasn't tested. Converged again in cells eight times as large, in r²SCAN at the lower cutoff, 61 barriers moved by 0.10 eV (root mean square; 12% of their mean), and most where the defect rearranges the film widely. Nine more had saddles whose filled level lay over r²SCAN's conduction edge or within 0.3 eV of it, and at least four of those ionised. Even with their electrons kept at the defect, the nine fell by 25% on average (17% in HSE06 at those structures), and two by over 75%. At the same structures, 31 r²SCAN barriers differed in VASP by 0.05 eV (root mean square; 6%). Against the RPA at the same structures, 36 barriers of defects with H were on average 12% lower in r²SCAN, and 7 to 8% in HSE06 and DD-PBE0, while HISS's scattered by 12%. For 24 of bare vacancies, the root mean square difference was 5% in HSE06 and DD-PBE0, 10% in r²SCAN and 14% in HISS. ", "lab_check": "We found no measured barrier or rate that is known to be this defect's, so these values are unchecked. Models of films' anneals and transistors' drift that were built on like calculations have missed their tests against measurements.", "cell": {"atoms": "In12 Ga12 Zn48 O84", "side_Å": 12.49, "film's_density_g/cm³": 5.7}, "site": "cell 1, site 131 (Zn4), an O that was chosen at random, apart from its cell's others", "charges": [{"charge": "+2", "start": {"vacant_O_site_in_the_perfect_film,_which_isn't_the_chosen_one": {"its_metals_(and_how_many_O_each_has)": "Ga at 1.91 Å (4 O), Zn at 1.93 Å (4 O), Zn at 1.95 Å (4 O), Zn at 2.00 Å (3 O)", "Bader_charge_e": -1.3, "electron's_potential_energy_over_the_mean_at_O_eV": -0.77}}, "search": "20 relaxations at neighbouring places, 56 NEBs and 55 saddles", "hops": [{"hop": "the vacancy moves", "saddles_on_the_way": 1, "at_the_highest": "a rearrangement on the way", "film's_change": {"furthest_move": "O by 1.76 Å", "move_over_0.5_Å": "6 O, 1 Ga and 2 Zn", "bonds_broken": "1 In–O, 1 Ga–O and 5 Zn–O", "bonds_made": "2 In–O, 1 Ga–O and 3 Zn–O"}, "saddle": {"its_unstable_mode_moves_most": "O", "moving_O's_metals": "Zn at 1.89 Å (4 O), Zn at 1.91 Å (4 O), Zn at 2.14 Å (4 O), Zn at 2.47 Å (5 O)", "atoms_within_3.5_Å_of_the_moving_O_xyz": "O 0.00 0.00 0.00; Zn -0.70 -1.67 -0.54; Zn 0.37 1.69 0.80; Zn 2.06 -0.56 -0.12; Zn -2.30 -0.01 0.92; Zn 0.54 -0.91 2.47; O 1.89 -1.74 1.36; O -1.39 -1.40 2.21; O 0.88 1.10 2.61; O -0.21 -1.93 -2.38; O 1.35 2.91 -0.37; O -2.78 -1.75 -0.18; O 0.42 1.09 -3.10; O -0.99 3.07 1.08", "imaginary_wavenumber_cm⁻¹": 107}, "end": {"metals_about_the_emptied_site": "Zn4"}, "end_over_the_start_eV": {"r²SCAN": 0.11, "HSE06": 0.09, "DD-PBE0": 0.09, "HISS": 0.07, "HSE06, relaxed": 0.09}, "barrier_eV": {"r²SCAN": 0.87, "HSE06": 0.93, "DD-PBE0": 0.94, "HISS": 1.07, "HSE06, relaxed": 0.92}, "barrier's_range_across_methods": {"eV": 0.2, "percent_of_their_mean": 21}, "zero-point_change_eV": -0.05, "rates": {"100 °C": {"prefactor_THz": 8.8, "log10_of_the_rate_per_second": {"r²SCAN": 1.1, "HSE06": 0.4, "DD-PBE0": 0.2, "HISS": -1.5, "HSE06, relaxed": 0.5}, "range_in_decades": 2.7}, "250 °C": {"prefactor_THz": 7.0, "log10_of_the_rate_per_second": {"r²SCAN": 4.4, "HSE06": 3.9, "DD-PBE0": 3.7, "HISS": 2.5, "HSE06, relaxed": 3.9}, "range_in_decades": 1.9}, "400 °C": {"prefactor_THz": 6.3, "log10_of_the_rate_per_second": {"r²SCAN": 6.3, "HSE06": 5.9, "DD-PBE0": 5.7, "HISS": 4.8, "HSE06, relaxed": 5.9}, "range_in_decades": 1.5}}}, {"hop": "the vacancy moves", "saddles_on_the_way": 2, "at_the_highest": "a rearrangement on the way", "film's_change": {"furthest_move": "O by 2.01 Å", "move_over_0.5_Å": "12 O, 5 Zn, 1 In and 1 Ga", "bonds_broken": "2 In–O and 6 Zn–O", "bonds_made": "3 In–O and 8 Zn–O"}, "saddle": {"its_unstable_mode_moves_most": "Zn", "moving_O's_metals": "Zn at 1.85 Å (4 O), Zn at 1.93 Å (4 O), Zn at 1.93 Å (4 O)", "atoms_within_3.5_Å_of_the_moving_O_xyz": "O 0.00 0.00 0.00; Zn 0.70 0.74 -1.55; Zn -1.19 0.58 1.40; Zn -0.56 -1.84 -0.13; Zn 0.98 2.62 0.94; O -0.91 2.57 1.45; O 1.81 2.35 -0.85; O 1.05 -2.98 -0.42; O -2.13 -2.04 -1.27; O -3.07 0.31 0.94; Zn 3.01 0.38 1.13; O -1.16 0.04 -3.05; O 1.96 1.48 2.21; O -0.81 0.01 3.23; O -1.08 -2.82 1.49; O 2.07 0.04 -2.72", "imaginary_wavenumber_cm⁻¹": 24}, "end": {"metals_about_the_emptied_site": "InZn3"}, "end_over_the_start_eV": {"r²SCAN": -0.77, "HSE06": -0.83, "DD-PBE0": -0.83, "HISS": -0.79, "HSE06, relaxed": -0.83}, "barrier_eV": {"r²SCAN": 1.04, "HSE06": 1.12, "DD-PBE0": 1.15, "HISS": 1.33, "HSE06, relaxed": 1.12}, "barrier's_range_across_methods": {"eV": 0.29, "percent_of_their_mean": 25}, "zero-point_change_eV": -0.06, "other_saddles_that_slow_it": [{"over_r²SCAN's_highest_eV": {"r²SCAN": -0.11, "HSE06": -0.09, "DD-PBE0": -0.09, "HISS": 0.0}, "imaginary_wavenumber_cm⁻¹": 69, "zero-point_change_eV": -0.11, "prefactor_THz": {"100 °C": 300.0, "250 °C": 200.0, "400 °C": 170.0}}], "rates": {"100 °C": {"prefactor_THz": 150.0, "log10_of_the_rate_per_second": {"r²SCAN": 0.1, "HSE06": -1.0, "DD-PBE0": -1.4, "HISS": -3.9, "HSE06, relaxed": -0.9}, "range_in_decades": 4.0}, "250 °C": {"prefactor_THz": 130.0, "log10_of_the_rate_per_second": {"r²SCAN": 4.1, "HSE06": 3.3, "DD-PBE0": 3.0, "HISS": 1.1, "HSE06, relaxed": 3.3}, "range_in_decades": 2.9}, "400 °C": {"prefactor_THz": 120.0, "log10_of_the_rate_per_second": {"r²SCAN": 6.3, "HSE06": 5.6, "DD-PBE0": 5.4, "HISS": 3.9, "HSE06, relaxed": 5.6}, "range_in_decades": 2.3}}, "notes": ["Its rates count the other saddle given too, while the barrier and the prefactor beside them are those of r²SCAN's highest alone. A height over it is from single points at both saddles, as the search left them, with spin tested only at a narrow gap. Relaxed HSE06 takes HSE06's."]}, {"hop": "the vacancy moves", "saddles_on_the_way": 2, "at_the_highest": "a rearrangement on the way", "film's_change": {"furthest_move": "O by 1.51 Å", "move_over_0.5_Å": "8 O and 8 Zn", "bonds_broken": "1 Ga–O and 8 Zn–O", "bonds_made": "2 In–O and 9 Zn–O"}, "saddle": {"its_unstable_mode_moves_most": "O", "moving_O's_metals": "Ga at 1.86 Å (4 O), Ga at 1.88 Å (4 O), Zn at 2.08 Å (3 O)", "atoms_within_3.5_Å_of_the_moving_O_xyz": "O 0.00 0.00 0.00; Ga 0.52 1.68 0.61; Ga 0.01 -1.51 -1.13; Zn -1.43 -1.04 1.09; O -0.38 -2.44 0.47; Zn 1.41 -1.49 1.77; O -1.08 2.62 0.21; O 2.29 1.98 0.37; O -2.35 0.19 2.04; Zn -1.79 2.14 -1.47; O -1.42 -1.61 -2.35; O 0.58 1.97 2.49; O 1.41 -2.24 -1.93; Zn -0.89 0.80 3.26", "imaginary_wavenumber_cm⁻¹": 107}, "end": {"metals_about_the_emptied_site": "Ga2Zn"}, "end_over_the_start_eV": {"r²SCAN": 0.71, "HSE06": 0.83, "DD-PBE0": 0.86, "HISS": 1.07, "HSE06, relaxed": 0.83}, "barrier_eV": {"r²SCAN": 1.07, "HSE06": 1.18, "DD-PBE0": 1.22, "HISS": 1.45, "HSE06, relaxed": 1.18}, "barrier's_range_across_methods": {"eV": 0.38, "percent_of_their_mean": 31}, "zero-point_change_eV": -0.1, "other_saddles_that_slow_it": [{"over_r²SCAN's_highest_eV": {"r²SCAN": -0.03, "HSE06": -0.06, "DD-PBE0": -0.06, "HISS": -0.11}, "imaginary_wavenumber_cm⁻¹": 24, "zero-point_change_eV": -0.06, "prefactor_THz": {"100 °C": 150.0, "250 °C": 130.0, "400 °C": 120.0}}], "rates": {"100 °C": {"prefactor_THz": 440.0, "log10_of_the_rate_per_second": {"r²SCAN": -0.1, "HSE06": -1.5, "DD-PBE0": -2.0, "HISS": -5.0, "HSE06, relaxed": -1.5}, "range_in_decades": 4.8}, "250 °C": {"prefactor_THz": 320.0, "log10_of_the_rate_per_second": {"r²SCAN": 3.9, "HSE06": 2.9, "DD-PBE0": 2.5, "HISS": 0.5, "HSE06, relaxed": 2.9}, "range_in_decades": 3.4}, "400 °C": {"prefactor_THz": 270.0, "log10_of_the_rate_per_second": {"r²SCAN": 6.1, "HSE06": 5.3, "DD-PBE0": 5.1, "HISS": 3.5, "HSE06, relaxed": 5.3}, "range_in_decades": 2.6}}, "notes": ["Its rates count the other saddle given too, while the barrier and the prefactor beside them are those of r²SCAN's highest alone. A height over it is from single points at both saddles, as the search left them, with spin tested only at a narrow gap. Relaxed HSE06 takes HSE06's."]}]}, {"charge": "0", "start": {"vacant_O_site_in_the_perfect_film": {"its_metals_(and_how_many_O_each_has)": "Zn at 1.97 Å (4 O), Zn at 1.99 Å (4 O), Zn at 1.99 Å (4 O), Zn at 2.08 Å (4 O)", "Bader_charge_e": -1.28, "electron's_potential_energy_over_the_mean_at_O_eV": -0.18}, "trapped_electrons": {"of_the_highest_filled_level": "Zn with 3 O has 15% (and gains 0.40 e), Zn with 3 O has 15% (and gains 0.43 e), Zn with 3 O has 13% (and gains 0.35 e)", "closest_of_those_metals": "Zn–Zn at 2.52 Å, against 2.85 in the perfect film"}}, "search": "13 relaxations at neighbouring places, 11 NEBs and 11 saddles", "ionising": "It can give electrons to the conduction band. In r²SCAN the lowest such way found has its top 0.73 eV over the start. That is only an upper bound, and has no rate, since the band lies well over its true edge at this k-point. That way is lower than any hop that was found at this charge, so in r²SCAN it would probably ionise first.", "hops": [{"hop": "the vacancy moves", "saddles_on_the_way": 1, "film's_change": {"furthest_move": "O by 3.01 Å", "move_over_0.5_Å": "4 O and 4 Zn", "bonds_broken": "1 In–O and 5 Zn–O", "bonds_made": "1 In–O and 5 Zn–O"}, "saddle": {"its_unstable_mode_moves_most": "O", "moving_O's_metals": "Zn at 1.84 Å (3 O), In at 2.05 Å (5 O), Zn at 2.30 Å (4 O)", "atoms_within_3.5_Å_of_the_moving_O_xyz": "O 0.00 0.00 0.00; Zn -0.11 1.73 0.63; In 1.42 -1.47 -0.21; Zn -1.26 -1.02 1.63; Zn -2.00 -1.40 -1.15; O -0.31 -2.39 -1.25; O 0.15 -2.47 1.41; O 2.85 0.40 1.14; O -1.71 2.76 0.07; Zn 1.36 1.01 -2.81; O -2.89 0.34 -1.56; O -0.42 0.41 -3.28; O -2.91 -1.55 0.61; O 1.28 3.02 1.14", "imaginary_wavenumber_cm⁻¹": 100}, "end": {"trapped_electrons": {"of_the_highest_filled_level": "In with 4 O has 17% (and gains 0.63 e), Zn with 3 O has 12% (and gains 0.29 e), Zn with 4 O has 9% (and gains 0.18 e)", "closest_of_those_metals": "In–Zn at 3.08 Å, against 3.40 in the perfect film"}, "metals_about_the_emptied_site": "InZn3"}, "end_over_the_start_eV": {"r²SCAN": 0.04, "HSE06": -0.02, "DD-PBE0": -0.01, "HISS": 0.04, "HSE06, relaxed": -0.02}, "barrier_eV": {"r²SCAN": 1.37, "HSE06": 1.49, "DD-PBE0": 1.55, "HISS": 1.73, "HSE06, relaxed": 1.52}, "barrier's_range_across_methods": {"eV": 0.36, "percent_of_their_mean": 23}, "zero-point_change_eV": -0.03, "rates": {"100 °C": {"prefactor_THz": 160.0, "log10_of_the_rate_per_second": {"HSE06": -6.0, "DD-PBE0": -6.7, "HISS": -9.1}, "range_in_decades": 3.2}, "250 °C": {"prefactor_THz": 160.0, "log10_of_the_rate_per_second": {"HSE06": -0.2, "DD-PBE0": -0.7, "HISS": -2.4}, "range_in_decades": 2.3}, "400 °C": {"prefactor_THz": 160.0, "log10_of_the_rate_per_second": {"HSE06": 3.0, "DD-PBE0": 2.6, "HISS": 1.3}, "range_in_decades": 1.8}}, "notes": ["At the saddle, in r²SCAN and relaxed HSE06, the highest filled level lies over the conduction edge or within 0.3 eV of it, so in a larger cell the band may take its electrons."]}]}], "note_on_the_runs": "A run of rough relaxations has up to four, with the time of all and the steps of the longest.", "run_times": ["rough r²SCAN relaxations of a search, in our DFT code, 10 runs (155 atoms): 37 to 456 s each on 8 vCPUs (AMD EPYC).", "rough r²SCAN bands, with their saddles and descents, in our DFT code, 67 runs (155 atoms): 98 to 1,336 s each on 8 vCPUs (AMD EPYC, Intel Xeon).", "r²SCAN saddle search and single point, in our DFT code, 5 runs (155 atoms): 253 to 334 s each on 8 vCPUs (AMD EPYC).", "single points in HSE06, DD-PBE0, HISS, with the search for lower states, in our DFT code, 8 runs (155 atoms): 37 to 101 s each on one H200.", "HSE06 saddle search and single point, in our DFT code, 4 runs (155 atoms): 24 to 53 s each on one H200.", "r²SCAN relaxation and single point, in our DFT code, 4 runs (155 atoms): 180 to 402 s each on 8 vCPUs (AMD EPYC).", "HSE06 relaxation and single point, in our DFT code, 4 runs (155 atoms): 18 to 31 s each on one H200.", "the whole cell's rough r²SCAN force constants, by finite differences, in our DFT code, 6 runs (155 atoms): 146 to 210 s each on one H200.", "the whole cell's rough r²SCAN force constants, by finite differences, in our DFT code (155 atoms): 151 s on one H100.", "single points in r²SCAN, HSE06, DD-PBE0, HISS, with the search for lower states, in our DFT code, 3 runs (155 atoms): 38 to 48 s each on one H100."]}